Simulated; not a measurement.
{"material": "Cmcm ScSi(010) on R-3m Bi₂Te₃(0001)", "family": "metals on semiconductors and insulators", "design": {"substrate": "Bi2Te3", "film": "ScSi", "fit": 1}, "method": "One abrupt interface between two stoichiometric slabs in vacuum, at 0 K, with the film strained to the substrate. Indices are on the axes of each space group's standard setting. Each crystal was relaxed beforehand in r²SCAN+rVV10 in VASP. The learned potential PET-MAD ranked its faces and endings, and with D3 chose the arrangement, and but for magnetic metals and some other magnets set the film's thinning and inner displacements and each slab's far face, which DFT holds as they are. r²SCAN+rVV10 in our DFT code (PAW, 480 eV, dipole correction) relaxed up to 6 Å on each side of the interface, and the same atoms of each slab alone, for up to three pairs of endings. The values are those of the pair with the highest work of separation less the cost of its two cuts, which is the potential's less what the bare slabs gain in DFT. Band edges are those of the unstrained bulk crystals in HSE06, plus any spin–orbit shift, lined up by the atoms' potentials in each slab's middle, and followed to the interface along any field there. The spin–orbit shifts of Bi₂Te₃ are HSE06's own, on that build. They're how far the whole zone's edges move, against the mean potential, when the coupling is turned on.", "check_against_measurements": {"summary": "The barriers were compared with published measurements on 249 pairs, whatever face was measured and with a pair's two barriers related by its measured gap, and were 0.45 eV off for electrons and 0.53 for holes (root mean square), with the largest misses on wide gaps. Their differences between two substrates under one metal beat predicting none, though for electrons only narrowly without the gaps of over 5 eV, but those between two metals on one substrate didn't: they were 0.44 eV off against 0.38, though 70% of those measured at 0.2 eV or more had the right sign. The works were compared with those of 62 pairs, mostly from liquid drops on ceramics or glass and then raised by 28% (the median by which the solid metals' calculated surface energies exceed their liquids' measured surface tensions), and were 0.76 J/m² too high on average, most of all on nitrides, SiC and diamond, and their differences were worse than predicting none (1.04 against 0.54 J/m²). The dipole is unchecked. Where two metals' barriers were calculated to differ by 0.65 eV or more, the measured difference was typically a third of that, so a ranking of metals is the calculation's, and may not hold in real contacts. The 25 electron barriers that were calculated at 0.6 eV or less, with 1.5 eV or more for holes, were 0.5 eV too low on average. About a fifth of the library was added after this comparison: most of its magnets, ordered alloys and semimetals, every crystal of over 24 atoms, and those with Pr, Nd or a noble gas. Eleven electron barriers with those metals, seven of them Cr's, were then 0.77 eV off, or 0.43 without Cr on BN, which was 2.2 eV too low. Three more were stopped unfinished.", "properties": {"electron barrier": {"bar": "missed, with an error in a change of substrate of 0.63 eV, against a bar of 0.40 and 1.31 for predicting no change", "least_change_taken_as_resolved": "0.65 eV"}, "hole barrier": {"bar": "missed, with an error in a change of substrate of 0.80 eV, against a bar of 0.40 and 1.71 for predicting no change", "least_change_taken_as_resolved": "0.8 eV"}}, "failed": {"a barrier's change between two metals on one substrate": "an error of 0.44 eV, against a bar of 0.40 and 0.38 for predicting no change", "work of separation": "an error in a change of 1.04 J/m², against a bar of 0.45 and 0.54 for predicting no change"}}, "known_limit": "Against measurements of liquid metals on crystals with a gap, this method's works of separation did worse than predicting no change. They are those of ideal, clean faces, and can be many times the measured ones, above all on diamond, SiC and nitrides. Our DFT code often warns that a k-mesh, which is shifted off Γ, lacks the crystal's symmetry. For 107 bulk crystals with that warning, the HSE06 gaps were within 0.1 eV of VASP's. Its effect on the slabs is untested.", "warnings": ["Nothing tests how far the two crystals would react in time, or whether this interface could be grown. Other faces, endings or oxygen contents can give very different values."], "caution": "Some of these results are doubtful; see the notes after them.", "substrate": {"formula": "Bi2Te3", "space_group": "R-3m", "lattice_lengths_A": [4.393, 4.393, 31.582], "face": "(0001)", "cells_in_the_ending": 1, "outer_planes_before_relaxing": "Te, Bi at 1.7 Å", "on_the_relaxed_bare_face": "each element's outermost atom lies at a depth of 0.0 Å for Te and 1.7 Å for Bi", "hse06_gap_eV": 0.08, "r2scan_rvv10_gap_without_spin_orbit_coupling_eV": 0.72, "spin_orbit_coupling_included": true, "bare_ionisation_energy_eV": 5.3, "bare_electron_affinity_eV": 5.21}, "film": {"formula": "ScSi", "space_group": "Cmcm", "lattice_lengths_A": [3.986, 9.885, 3.663], "face": "(010)", "cells_in_the_ending": 1, "outer_planes_before_relaxing": "Sc, Si at 0.6 Å, Si at 2.2 Å, Sc at 2.8 Å", "on_the_relaxed_bare_face": "each element's outermost atom lies at a depth of 0.0 Å for Sc and 0.5 Å for Si", "note": "The lattice lengths are the unstrained crystal's, and the bare levels the strained film's.", "bare_work_function_eV": 2.59}, "fit": "6 cells of ScSi(010) on 5 of Bi₂Te₃(0001), with [100] along [10-10], in 83.6 Å² and 147 atoms; the film is strained by −0.1% and −4.5% in the plane and +1.2% along its normal", "values": {"electron_barrier_eV": null, "hole_barrier_eV": null, "work_of_separation_J_per_m2": 0.99, "shortest_distance_across_A": 2.89, "interface_dipole_eV": null}, "standard_errors": {"electron_barrier_eV": null, "hole_barrier_eV": null, "interface_dipole_eV": null}, "definitions": {"electron_barrier_eV": "The substrate's conduction edge less the Fermi level.", "hole_barrier_eV": "The Fermi level less the substrate's valence edge.", "work_of_separation_J_per_m2": "The energy to part the interface into two relaxed slabs, with the film still strained.", "shortest_distance_across_A": "The shortest distance between an atom of the substrate and one of the film.", "interface_dipole_eV": "How far joining raises the film's levels against the substrate's, from where a common vacuum level puts them.", "standard_errors": "Rough allowances for tied endings, a field in a slab, charge in r²SCAN's bands or a semimetal's gap on the k-mesh. They aren't statistical, and leave out the method's own error."}, "search": ["the learned potential PET-MAD, with D3's dispersion, relaxed 32 placings, and has a work of separation of 1.34 J/m² for this one", "Bi₂Te₃ ends, before relaxing and in one cell of its face, in Te, Bi at 1.7 Å", "ScSi ends, before relaxing and in one cell of its face, in Sc, Si at 0.6 Å, Si at 2.2 Å, Sc at 2.8 Å"], "other_endings": [], "bonding": "shortest distance across 2.89 Å (Sc–Te, the film's atom first); contacts within 1.17 times their covalent radii and 0.7 Å of both atoms' shortest: Sc–Te 8.4 per nm² at 2.89–3.32 Å", "structure": {"cell_A": [[0.0, 7.609, 0.0], [-10.983, -3.805, 0.0], [0.0, 0.0, 57.6]], "symbols": "Te Bi Te Bi Te Te Bi Te Bi Te Te Bi Te Bi Te Te Bi Te Bi Te Te Bi Te Bi Te Te Bi Te Bi Te Te Bi Te Bi Te Te Bi Te Bi Te Te Bi Te Bi Te Te Bi Te Bi Te Te Bi Te Bi Te Te Bi Te Bi Te Te Bi Te Bi Te Te Bi Te Bi Te Te Bi Te Bi Te Sc Si Si Sc Sc Si Si Sc Sc Si Si Sc Sc Si Si Sc Sc Si Si Sc Sc Si Si Sc Sc Si Si Sc Sc Si Si Sc Sc Si Si Sc Sc Si Si Sc Sc Si Si Sc Sc Si Si Sc Sc Si Si Sc Sc Si Si Sc Sc Si Si Sc Sc Si Si Sc Sc Si Si Sc Sc Si Si Sc", "substrate_atoms": 75, "positions_from_the_learned_potential_A": [[-8.78, 0.0, 6.8], [-6.58, 1.27, 8.51], [-8.78, 2.54, 10.57], [-8.79, 0.0, 12.61], [-6.59, 1.27, 14.33], [-8.79, 2.54, 17.34], [-6.59, 3.8, 19.06], [-6.59, 1.27, 21.1], [-8.79, 2.54, 23.14], [-6.59, 3.8, 24.85], [-6.59, 1.27, 27.87], [-8.79, 2.54, 29.59], [-8.85, 0.01, 31.72], [-6.63, 1.19, 33.67], [-8.85, 2.52, 35.39], [-4.39, 0.0, 6.8], [-2.19, 1.27, 8.51], [-4.39, 2.54, 10.57], [-4.39, 0.0, 12.61], [-2.2, 1.27, 14.33], [-4.39, 2.54, 17.34], [-2.2, 3.8, 19.06], [-2.2, 1.27, 21.1], [-4.39, 2.54, 23.14], [-2.2, 3.8, 24.85], [-2.2, 1.27, 27.87], [-4.39, 2.54, 29.59], [-4.4, 0.01, 31.69], [-2.17, 1.19, 33.67], [-4.41, 2.51, 35.33], [-6.58, 3.81, 6.8], [-4.39, 5.08, 8.51], [-6.59, -1.26, 10.57], [-6.59, 3.8, 12.61], [-4.39, 5.07, 14.33], [-6.59, -1.27, 17.34], [-4.39, -0.0, 19.06], [-4.39, 5.07, 21.1], [-6.59, -1.27, 23.14], [-4.39, -0.0, 24.85], [-4.39, 5.07, 27.87], [-6.59, -1.27, 29.59], [-6.57, 3.79, 31.72], [-4.41, 5.03, 33.61], [-6.52, -1.24, 35.57], [-10.98, -3.8, 6.8], [-8.78, -2.53, 8.51], [-10.98, -1.26, 10.57], [-10.98, -3.8, 12.61], [-8.79, -2.54, 14.33], [-10.98, -1.27, 17.34], [-8.79, -0.0, 19.06], [-8.79, -2.54, 21.1], [-10.98, -1.27, 23.14], [-8.79, -0.0, 24.85], [-8.79, -2.54, 27.87], [-0.0, 2.54, 29.59], [-10.93, 3.82, 31.72], [-8.71, -2.58, 33.64], [-10.94, -1.29, 35.39], [-2.19, 3.81, 6.8], [-10.98, 1.27, 8.51], [-2.19, 6.34, 10.57], [-2.2, 3.8, 12.61], [-0.0, 5.07, 14.33], [-2.2, 6.34, 17.34], [-0.0, 7.61, 19.06], [-0.0, 5.07, 21.1], [-2.2, 6.34, 23.14], [-0.0, 7.61, 24.85], [-10.98, 1.27, 27.87], [-2.2, 6.34, 29.59], [-2.24, 3.79, 31.72], [-0.1, 5.03, 33.64], [-2.29, 6.37, 35.57], [-9.92, -1.17, 50.8], [-0.77, 4.54, 50.27], [-9.92, 0.73, 48.7], [-0.77, 6.44, 48.06], [-9.92, 0.73, 45.94], [-0.76, 2.63, 45.31], [-9.92, -1.17, 43.72], [-0.76, 4.54, 43.1], [-9.92, -1.17, 40.97], [-0.77, 4.54, 40.33], [-9.92, 0.73, 38.79], [-0.75, 6.44, 38.07], [-9.92, 2.64, 50.8], [-0.77, 0.73, 50.27], [-9.92, -3.07, 48.7], [-0.77, 2.63, 48.06], [-9.92, -3.07, 45.94], [-0.76, 6.44, 45.31], [-9.92, 2.63, 43.72], [-0.76, 0.73, 43.1], [-9.91, 2.63, 40.97], [-0.76, 0.73, 40.33], [-9.91, -3.07, 38.79], [-0.78, 2.64, 38.14], [-2.6, 2.64, 50.8], [-4.43, 4.54, 50.27], [-2.6, 4.54, 48.7], [-4.43, -1.17, 48.06], [-2.6, 4.53, 45.94], [-4.43, 2.63, 45.31], [-2.59, 2.63, 43.72], [-4.42, 4.54, 43.1], [-2.6, 2.63, 40.98], [-4.42, 4.55, 40.32], [-2.6, 4.55, 38.78], [-4.42, -1.16, 37.96], [-2.6, 6.44, 50.8], [-4.43, 0.73, 50.27], [-2.6, 0.73, 48.7], [-4.43, 2.63, 48.06], [-2.6, 0.73, 45.94], [-4.43, -1.17, 45.31], [-2.59, 6.44, 43.72], [-4.42, 0.73, 43.1], [-2.59, 6.44, 40.97], [-4.43, 0.72, 40.32], [-2.6, 0.72, 38.79], [-4.42, 2.64, 38.17], [-6.26, 2.64, 50.8], [-8.09, 4.54, 50.27], [-6.26, 4.54, 48.7], [-8.09, -1.17, 48.06], [-6.26, 4.53, 45.94], [-8.09, 2.63, 45.31], [-6.26, 2.63, 43.72], [-8.09, 4.54, 43.1], [-6.25, 2.63, 40.98], [-8.08, 4.54, 40.33], [-6.25, 4.55, 38.78], [-8.1, -1.17, 38.07], [-6.26, -1.17, 50.8], [-8.09, 0.73, 50.27], [-6.26, 0.73, 48.7], [-8.09, 2.63, 48.06], [-6.26, 0.73, 45.94], [-8.09, -1.17, 45.31], [-6.26, -1.17, 43.72], [-8.09, 0.73, 43.1], [-6.26, -1.17, 40.97], [-8.08, 0.73, 40.33], [-6.25, 0.72, 38.78], [-8.07, 2.64, 38.14]], "relaxed_positions_A": [[-8.78, 0.0, 6.8], [-6.58, 1.27, 8.51], [-8.78, 2.54, 10.57], [-8.79, 0.0, 12.61], [-6.59, 1.27, 14.33], [-8.79, 2.54, 17.34], [-6.59, 3.8, 19.06], [-6.59, 1.27, 21.1], [-8.79, 2.54, 23.14], [-6.59, 3.8, 24.85], [-6.59, 1.27, 27.87], [-8.79, 2.54, 29.59], [-8.82, -0.0, 31.69], [-6.62, 1.17, 33.66], [-8.85, 2.53, 35.36], [-4.39, 0.0, 6.8], [-2.19, 1.27, 8.51], [-4.39, 2.54, 10.57], [-4.39, 0.0, 12.61], [-2.2, 1.27, 14.33], [-4.39, 2.54, 17.34], [-2.2, 3.8, 19.06], [-2.2, 1.27, 21.1], [-4.39, 2.54, 23.14], [-2.2, 3.8, 24.85], [-2.2, 1.27, 27.87], [-4.39, 2.54, 29.59], [-4.39, -0.01, 31.67], [-2.16, 1.17, 33.66], [-4.42, 2.51, 35.31], [-6.58, 3.81, 6.8], [-4.39, 5.08, 8.51], [-6.59, -1.26, 10.57], [-6.59, 3.8, 12.61], [-4.39, 5.07, 14.33], [-6.59, -1.27, 17.34], [-4.39, 0.0, 19.06], [-4.39, 5.07, 21.1], [-6.59, -1.27, 23.14], [-4.39, 0.0, 24.85], [-4.39, 5.07, 27.87], [-6.59, -1.27, 29.59], [-6.56, 3.8, 31.69], [-4.38, 4.99, 33.57], [-6.58, -1.23, 35.51], [-10.98, -3.8, 6.8], [-8.78, -2.53, 8.51], [-10.98, -1.26, 10.57], [-10.98, -3.8, 12.61], [-8.79, -2.54, 14.33], [-10.98, -1.27, 17.34], [-8.79, 0.0, 19.06], [-8.79, -2.54, 21.1], [-10.98, -1.27, 23.14], [-8.79, 0.0, 24.85], [-8.79, -2.54, 27.87], [0.0, 2.54, 29.59], [-10.94, 3.81, 31.69], [-8.72, -2.61, 33.61], [-10.98, -1.27, 35.36], [-2.19, 3.81, 6.8], [-10.98, 1.27, 8.51], [-2.19, 6.34, 10.57], [-2.2, 3.8, 12.61], [0.0, 5.07, 14.33], [-2.2, 6.34, 17.34], [0.0, 7.61, 19.06], [0.0, 5.07, 21.1], [-2.2, 6.34, 23.14], [0.0, 7.61, 24.85], [-10.98, 1.27, 27.87], [-2.2, 6.34, 29.59], [-2.21, 3.8, 31.7], [-0.06, 5.0, 33.61], [-2.32, 6.39, 35.53], [-9.92, -1.15, 50.81], [-0.77, 4.55, 50.28], [-9.92, 0.75, 48.71], [-0.77, 6.45, 48.07], [-9.92, 0.75, 45.94], [-0.76, 2.65, 45.32], [-9.92, -1.16, 43.73], [-0.76, 4.55, 43.11], [-9.92, -1.16, 40.95], [-0.76, 4.56, 40.34], [-9.92, 0.74, 38.75], [-0.76, 6.45, 38.11], [-9.92, 2.65, 50.81], [-0.77, 0.75, 50.28], [-9.92, -3.06, 48.71], [-0.77, 2.65, 48.07], [-9.92, -3.06, 45.94], [-0.76, 6.45, 45.32], [-9.92, 2.65, 43.73], [-0.76, 0.75, 43.11], [-9.91, 2.65, 40.95], [-0.77, 0.74, 40.34], [-9.92, -3.06, 38.76], [-0.77, 2.65, 38.17], [-2.6, 2.65, 50.81], [-4.43, 4.55, 50.28], [-2.6, 4.55, 48.71], [-4.43, -1.16, 48.07], [-2.6, 4.55, 45.94], [-4.43, 2.65, 45.32], [-2.6, 2.65, 43.73], [-4.43, 4.55, 43.11], [-2.6, 2.65, 40.96], [-4.43, 4.56, 40.33], [-2.6, 4.55, 38.76], [-4.43, -1.15, 38.03], [-2.6, 6.46, 50.81], [-4.43, 0.75, 50.28], [-2.6, 0.75, 48.71], [-4.43, 2.65, 48.07], [-2.6, 0.75, 45.94], [-4.43, -1.16, 45.32], [-2.6, 6.45, 43.73], [-4.43, 0.75, 43.11], [-2.6, 6.45, 40.94], [-4.43, 0.73, 40.34], [-2.6, 0.74, 38.76], [-4.43, 2.65, 38.2], [-6.26, 2.65, 50.81], [-8.09, 4.55, 50.28], [-6.26, 4.55, 48.71], [-8.09, -1.16, 48.07], [-6.26, 4.55, 45.94], [-8.09, 2.65, 45.32], [-6.26, 2.65, 43.73], [-8.09, 4.55, 43.11], [-6.25, 2.65, 40.96], [-8.09, 4.56, 40.34], [-6.25, 4.55, 38.76], [-8.09, -1.15, 38.11], [-6.26, -1.15, 50.81], [-8.09, 0.75, 50.28], [-6.26, 0.75, 48.71], [-8.09, 2.65, 48.07], [-6.26, 0.75, 45.94], [-8.09, -1.16, 45.32], [-6.26, -1.16, 43.73], [-8.09, 0.75, 43.11], [-6.26, -1.16, 40.94], [-8.09, 0.74, 40.34], [-6.25, 0.74, 38.76], [-8.08, 2.65, 38.17]], "largest_force_eV_per_A": 0.04}, "notes_on_the_results": {"warnings": ["Spin–orbit coupling may close or invert Bi₂Te₃'s gap, so its edges may be out by a few tenths of an eV.", "The Fermi level has reached r²SCAN's own conduction band, whose carriers hold it back, so the barriers are less sure. The edges are read just behind the relaxed atoms.", "The comparison with measurements had no search of the whole zone, and took every spin–orbit shift from r²SCAN, so it doesn't test how the edges of Bi₂Te₃ are found here."], "why_null": "Values of electron_barrier_eV, hole_barrier_eV and interface_dipole_eV that aren't known to be sound are left out."}, "run_times": ["structure search with the learned potential PET-MAD and D3 (147 atoms): 178 s on 16 vCPUs (AMD EPYC).", "r²SCAN+rVV10 potentials and edges of a bulk crystal in our DFT code (5 atoms): 7 s on 16 vCPUs (AMD EPYC).", "HSE06 band edges of a bulk crystal in our DFT code (5 atoms): 10 s on 16 vCPUs (AMD EPYC).", "r²SCAN+rVV10 relaxation of a slab in our DFT code, 3 runs (72 to 147 atoms): 39 to 874 s each on 16 vCPUs (AMD EPYC, Intel Xeon).", "r²SCAN+rVV10 single point of a slab in our DFT code (147 atoms): 535 s on 60 vCPUs (Intel Xeon).", "r²SCAN+rVV10 single point of a slab in our DFT code (75 atoms): 113 s on 16 vCPUs (AMD EPYC).", "r²SCAN+rVV10 single point of a slab in our DFT code (72 atoms): 275 s on 16 vCPUs (Intel Xeon).", "HSE06 band edges of Bi₂Te₃, at listed points and over the zone, in our DFT code (5 atoms): 14 s on 16 vCPUs (AMD EPYC).", "HSE06 band edges of Bi₂Te₃ over the zone, without and with spin–orbit coupling, each started from r²SCAN, in our DFT code (5 atoms): 174 s on 16 vCPUs (Intel Xeon)."]}